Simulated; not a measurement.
{"material": "Pmc2₁ ScAlN₂(010) [wurtzite (10-10)] on R-3c Al₂O₃(01-12)", "family": "junctions of semiconductors and insulators", "design": {"substrate": "Al2O3", "film": "ScAlN2", "fit": 1}, "method": "One abrupt interface between two stoichiometric slabs in vacuum, at 0 K, with the film strained to the substrate. Indices are on the axes of each space group's standard setting. Each crystal was relaxed beforehand in r²SCAN+rVV10 in VASP. The learned potential PET-MAD ranked its faces and endings, and with D3 chose the arrangement, and but for magnetic metals and some other magnets set the film's thinning and inner displacements and each slab's far face, which DFT holds as they are. r²SCAN+rVV10 in our DFT code (PAW, 480 eV, dipole correction) relaxed up to 6 Å on each side of the interface, and the same atoms of each slab alone, for up to three pairs of endings. The values are those of the pair with the highest work of separation less the cost of its two cuts, which is the potential's less what the bare slabs gain in DFT. Band edges are those of the unstrained bulk crystals in HSE06, plus any spin–orbit shift from r²SCAN in VASP, lined up by the atoms' potentials in each slab's middle, and followed to the interface along any field there.", "check_against_measurements": {"summary": "The valence offsets were compared with published measurements on 103 pairs, whatever face was measured, and the conduction offsets on 40, many of them derived from measured gaps. They were 0.91 and 0.93 eV off (root mean square). Half of the valence offsets were within 0.38 eV, but 19 missed by over 1 eV, and the worst by 3.9 eV. Sorted afterwards, those with a face that is said to be made neutral by a partly filled plane, or with a warning of a field, did no better than predicting no change, and those with a gap of over 6 eV were about 1.2 eV off. The work and the dipole are unchecked. About a fifth of the library was added after this comparison: most of its magnets, ordered alloys and semimetals, every crystal of over 24 atoms, and those with Pr, Nd or a noble gas.", "properties": {"valence offset": {"bar": "missed, with a mean error in a change of 0.92 eV, against a bar of 0.35 and 1.76 for predicting no change", "least_change_taken_as_resolved": "0.95 eV"}, "conduction offset": {"bar": "missed, with a mean error in a change of 0.70 eV, against a bar of 0.35 and 1.42 for predicting no change", "least_change_taken_as_resolved": "0.95 eV"}}}, "known_limit": "Our DFT code often warns that a k-mesh, which is shifted off Γ, lacks the crystal's symmetry. For 107 bulk crystals with that warning, the HSE06 gaps were within 0.1 eV of VASP's. Its effect on the slabs is untested.", "warnings": ["Under this face, ScAlN₂'s ordered cell has planes with unlike shares of Sc and Al, where a random alloy's are alike. So its bare levels and the values belong to this ordering and ending, and needn't be the alloy's.", "ScAlN₂ is a small ordered cell, which stands for a crystal whose mixed atoms are usually disordered. Its gap and band edges may differ from a random one's by a few tenths of an eV.", "Nothing tests how far the two crystals would react in time, or whether this interface could be grown. Other faces, endings or oxygen contents can give very different values."], "substrate": {"formula": "Al2O3", "space_group": "R-3c", "lattice_lengths_A": [4.749, 4.749, 12.952], "face": "(01-12)", "cells_in_the_ending": 1, "outer_planes_before_relaxing": "O₂, Al₂ at 0.4 Å, O₂ at 1.1 Å, Al₂ at 1.8 Å", "on_the_relaxed_bare_face": "each element's outermost atom lies at a depth of 0.0 Å for O and 0.4 Å for Al", "hse06_gap_eV": 8.2, "r2scan_rvv10_gap_without_spin_orbit_coupling_eV": 7.18, "spin_orbit_coupling_included": false, "bare_ionisation_energy_eV": 8.27, "bare_electron_affinity_eV": 0.07}, "film": {"formula": "ScAlN2", "space_group": "Pmc2_1", "lattice_lengths_A": [3.322, 5.916, 4.934], "face": "(010)", "cells_in_the_ending": 1, "outer_planes_before_relaxing": "ScN, AlN at 1.0 Å, AlN at 2.8 Å", "on_the_relaxed_bare_face": "each element's outermost atom lies at a depth of 0.0 Å for Sc, 0.0 Å for N and 0.9 Å for Al", "note": "The lattice lengths are the unstrained crystal's, and the bare levels the strained film's.", "hse06_gap_eV": 4.21, "r2scan_rvv10_gap_without_spin_orbit_coupling_eV": 3.37, "spin_orbit_coupling_included": false, "bare_ionisation_energy_eV": 4.67, "bare_electron_affinity_eV": 0.46}, "fit": "3 cells of ScAlN₂(010) on 2 of Al₂O₃(01-12), with [001] along [2-1-10], in 48.6 Å² and 196 atoms; the film is strained by +2.6% and −3.8% in the plane and +0.7% along its normal", "values": {"valence_offset_eV": 1.92, "conduction_offset_eV": -2.07, "work_of_separation_J_per_m2": 2.22, "shortest_distance_across_A": 2.05, "interface_dipole_eV": -1.68, "alignment": "straddling (type I), with the lower conduction edge in ScAlN₂ and the higher valence edge in ScAlN₂"}, "standard_errors": {}, "definitions": {"valence_offset_eV": "The film's valence edge less the substrate's.", "conduction_offset_eV": "The film's conduction edge less the substrate's.", "work_of_separation_J_per_m2": "The energy to part the interface into two relaxed slabs, with the film still strained.", "shortest_distance_across_A": "The shortest distance between an atom of the substrate and one of the film.", "interface_dipole_eV": "How far joining raises the film's levels against the substrate's, from where a common vacuum level puts them."}, "search": ["the learned potential PET-MAD, with D3's dispersion, relaxed 32 placings, and has a work of separation of 2.28 J/m² for this one", "Al₂O₃ ends, before relaxing and in one cell of its face, in O₂, Al₂ at 0.4 Å, O₂ at 1.1 Å, Al₂ at 1.8 Å", "ScAlN₂ ends, before relaxing and in one cell of its face, in ScN, AlN at 1.0 Å, AlN at 2.8 Å", "ScAlN₂'s indices are on its ordered cell's axes, and its (010) is the (10-10) face of its parent wurtzite"], "other_endings": [], "bonding": "shortest distance across 2.05 Å (Sc–O, the film's atom first); contacts within 1.17 times their covalent radii and 0.7 Å of both atoms' shortest: Sc–O 10.3 per nm² at 2.05–2.57 Å, N–Al 6.2 per nm² at 2.11–2.15 Å, Sc–Al 6.2 per nm² at 2.64–2.72 Å", "structure": {"cell_A": [[4.749, 0.0, 0.0], [0.0, 10.229, 0.0], [0.0, 0.0, 53.76]], "symbols": "O O Al Al O O Al Al O O O O Al Al O O Al Al O O O O Al Al O O Al Al O O O O Al Al O O Al Al O O O O Al Al O O Al Al O O O O Al Al O O Al Al O O O O Al Al O O Al Al O O O O Al Al O O Al Al O O O O Al Al O O Al Al O O O O Al Al O O Al Al O O Sc N Al N N Al N Sc Sc N Al N N Al N Sc Sc N Al N N Al N Sc Sc N Al N N Al N Sc Sc N Al N N Al N Sc Sc N Al N N Al N Sc Sc N Al N N Al N Sc Sc N Al N N Al N Sc Sc N Al N N Al N Sc Sc N Al N N Al N Sc Sc N Al N N Al N Sc Sc N Al N N Al N Sc", "substrate_atoms": 100, "positions_from_the_learned_potential_A": [[3.14, 1.02, 7.18], [3.98, 3.57, 7.18], [4.61, 0.12, 7.59], [2.51, 2.68, 7.59], [1.44, 4.15, 8.09], [0.93, 1.6, 8.09], [2.36, 0.47, 8.87], [0.02, 3.03, 8.87], [4.01, 4.85, 9.32], [3.11, 2.29, 9.32], [0.74, 3.12, 10.59], [1.64, 0.56, 10.59], [2.38, 2.35, 10.98], [4.75, 4.91, 10.98], [3.83, 1.23, 11.69], [3.29, 3.79, 11.69], [0.0, 2.68, 12.4], [2.37, 0.12, 12.4], [1.65, 1.91, 12.75], [0.73, 4.47, 12.75], [3.1, 0.21, 14.1], [4.02, 2.76, 14.1], [4.75, 4.55, 14.45], [2.37, 2.0, 14.45], [1.45, 3.44, 15.16], [0.92, 0.88, 15.16], [2.37, 4.88, 15.87], [0.0, 2.32, 15.87], [4.02, 4.11, 16.22], [3.1, 1.56, 16.22], [0.73, 2.41, 17.57], [1.65, 4.97, 17.57], [2.37, 1.64, 17.92], [4.75, 4.2, 17.92], [3.84, 0.54, 18.62], [3.29, 3.08, 18.62], [0.02, 1.97, 19.36], [2.36, 4.5, 19.33], [1.67, 1.2, 19.75], [0.71, 3.75, 19.72], [3.07, 4.59, 21.01], [4.07, 2.05, 21.05], [4.65, 3.78, 21.44], [2.51, 1.24, 21.49], [1.46, 2.72, 22.24], [1.03, 0.11, 22.26], [2.22, 4.25, 22.97], [0.27, 1.6, 23.05], [3.89, 3.37, 23.3], [3.35, 0.76, 23.21], [3.14, 6.13, 7.18], [3.98, 8.69, 7.18], [4.61, 5.24, 7.59], [2.51, 7.79, 7.59], [1.44, 9.27, 8.09], [0.93, 6.71, 8.09], [2.36, 5.59, 8.87], [0.02, 8.15, 8.87], [4.01, 9.96, 9.32], [3.11, 7.41, 9.32], [0.74, 8.23, 10.59], [1.64, 5.68, 10.59], [2.38, 7.46, 10.98], [4.75, 10.02, 10.98], [3.83, 6.35, 11.69], [3.29, 8.91, 11.69], [0.0, 7.79, 12.4], [2.37, 5.23, 12.4], [1.65, 7.02, 12.75], [0.73, 9.58, 12.75], [3.1, 5.32, 14.1], [4.02, 7.88, 14.1], [4.75, 9.67, 14.45], [2.37, 7.11, 14.45], [1.45, 8.55, 15.16], [0.92, 6.0, 15.16], [2.37, 10.0, 15.87], [0.0, 7.44, 15.87], [4.02, 9.23, 16.22], [3.1, 6.67, 16.22], [0.73, 7.53, 17.57], [1.65, 10.08, 17.57], [2.37, 6.76, 17.92], [4.75, 9.32, 17.92], [3.82, 5.64, 18.61], [3.29, 8.21, 18.61], [4.74, 7.09, 19.29], [2.38, 9.66, 19.35], [1.63, 6.31, 19.68], [0.73, 8.88, 19.71], [3.11, 9.73, 21.02], [3.97, 7.16, 20.93], [4.72, 9.03, 21.39], [2.37, 6.33, 21.35], [1.4, 7.76, 22.09], [0.89, 5.26, 22.11], [2.24, 9.13, 23.0], [4.67, 6.74, 22.54], [3.95, 8.4, 23.08], [3.21, 5.9, 23.11], [1.26, 1.54, 46.58], [3.91, 1.54, 46.56], [3.58, 3.25, 45.72], [1.65, 3.25, 45.58], [4.02, 3.25, 43.88], [1.16, 3.25, 43.77], [1.47, 1.54, 42.86], [3.66, 1.54, 42.82], [1.29, 1.54, 40.72], [3.85, 1.54, 40.67], [3.54, 3.24, 39.75], [1.65, 3.25, 39.64], [4.02, 3.24, 37.95], [1.16, 3.24, 37.84], [1.47, 1.54, 36.92], [3.66, 1.54, 36.87], [1.29, 1.54, 34.76], [3.85, 1.54, 34.72], [3.54, 3.24, 33.79], [1.65, 3.25, 33.68], [4.02, 3.24, 31.99], [1.16, 3.24, 31.88], [1.47, 1.54, 30.96], [3.66, 1.54, 30.91], [1.27, 1.54, 28.84], [3.82, 1.54, 28.8], [3.51, 3.26, 27.91], [1.61, 3.24, 27.77], [3.96, 3.26, 26.15], [1.07, 3.22, 25.96], [1.17, 1.57, 24.93], [3.36, 1.58, 25.11], [1.26, 4.95, 46.58], [3.91, 4.95, 46.56], [3.58, 6.66, 45.72], [1.65, 6.66, 45.58], [4.02, 6.66, 43.88], [1.16, 6.66, 43.77], [1.47, 4.95, 42.86], [3.66, 4.95, 42.82], [1.29, 4.95, 40.72], [3.85, 4.95, 40.67], [3.54, 6.65, 39.75], [1.65, 6.65, 39.64], [4.02, 6.65, 37.95], [1.16, 6.65, 37.84], [1.47, 4.95, 36.92], [3.66, 4.95, 36.87], [1.29, 4.95, 34.76], [3.85, 4.95, 34.72], [3.54, 6.65, 33.79], [1.65, 6.65, 33.68], [4.02, 6.65, 31.99], [1.16, 6.65, 31.88], [1.47, 4.95, 30.96], [3.66, 4.95, 30.91], [1.3, 4.97, 28.81], [3.85, 4.97, 28.79], [3.59, 6.64, 27.82], [1.71, 6.65, 27.64], [4.16, 6.62, 26.03], [1.32, 6.59, 25.82], [1.53, 4.79, 24.9], [3.85, 4.87, 24.95], [1.26, 8.36, 46.58], [3.91, 8.36, 46.56], [3.58, 10.07, 45.72], [1.65, 10.06, 45.58], [4.02, 10.07, 43.88], [1.16, 10.07, 43.77], [1.47, 8.36, 42.86], [3.66, 8.36, 42.82], [1.29, 8.36, 40.72], [3.85, 8.36, 40.67], [3.54, 10.06, 39.75], [1.65, 10.06, 39.64], [4.02, 10.06, 37.95], [1.16, 10.06, 37.84], [1.47, 8.36, 36.92], [3.66, 8.36, 36.87], [1.29, 8.36, 34.76], [3.85, 8.36, 34.72], [3.54, 10.06, 33.79], [1.65, 10.06, 33.68], [4.02, 10.06, 31.99], [1.16, 10.06, 31.88], [1.47, 8.36, 30.96], [3.66, 8.36, 30.91], [1.3, 8.34, 28.79], [3.86, 8.34, 28.76], [3.52, 10.07, 27.89], [1.62, 10.07, 27.73], [3.98, 10.1, 26.11], [1.1, 10.12, 25.92], [1.62, 8.52, 24.88], [3.78, 8.37, 25.11]], "relaxed_positions_A": [[3.14, 1.02, 7.18], [3.98, 3.57, 7.18], [4.61, 0.12, 7.59], [2.51, 2.68, 7.59], [1.44, 4.15, 8.09], [0.93, 1.6, 8.09], [2.36, 0.47, 8.87], [0.02, 3.03, 8.87], [4.01, 4.85, 9.32], [3.11, 2.29, 9.32], [0.74, 3.12, 10.59], [1.64, 0.56, 10.59], [2.38, 2.35, 10.98], [4.75, 4.91, 10.98], [3.83, 1.23, 11.69], [3.29, 3.79, 11.69], [0.0, 2.68, 12.4], [2.37, 0.12, 12.4], [1.65, 1.91, 12.75], [0.73, 4.47, 12.75], [3.1, 0.21, 14.1], [4.02, 2.76, 14.1], [4.75, 4.55, 14.45], [2.37, 2.0, 14.45], [1.45, 3.44, 15.16], [0.92, 0.88, 15.16], [2.37, 4.88, 15.87], [0.0, 2.32, 15.87], [4.02, 4.11, 16.22], [3.1, 1.56, 16.22], [0.73, 2.41, 17.57], [1.65, 4.97, 17.57], [2.37, 1.64, 17.92], [4.75, 4.2, 17.92], [3.84, 0.53, 18.63], [3.29, 3.08, 18.63], [0.02, 1.97, 19.36], [2.36, 4.5, 19.33], [1.66, 1.2, 19.75], [0.71, 3.75, 19.72], [3.06, 4.58, 21.03], [4.07, 2.05, 21.06], [4.66, 3.78, 21.44], [2.5, 1.24, 21.48], [1.46, 2.72, 22.23], [1.02, 0.12, 22.25], [2.23, 4.25, 22.95], [0.25, 1.61, 23.03], [3.89, 3.36, 23.31], [3.34, 0.75, 23.22], [3.14, 6.13, 7.18], [3.98, 8.69, 7.18], [4.61, 5.24, 7.59], [2.51, 7.79, 7.59], [1.44, 9.27, 8.09], [0.93, 6.71, 8.09], [2.36, 5.59, 8.87], [0.02, 8.15, 8.87], [4.01, 9.96, 9.32], [3.11, 7.41, 9.32], [0.74, 8.23, 10.59], [1.64, 5.68, 10.59], [2.38, 7.46, 10.98], [4.75, 10.02, 10.98], [3.83, 6.35, 11.69], [3.29, 8.91, 11.69], [0.0, 7.79, 12.4], [2.37, 5.23, 12.4], [1.65, 7.02, 12.75], [0.73, 9.58, 12.75], [3.1, 5.32, 14.1], [4.02, 7.88, 14.1], [4.75, 9.67, 14.45], [2.37, 7.11, 14.45], [1.45, 8.55, 15.16], [0.92, 6.0, 15.16], [2.37, 10.0, 15.87], [0.0, 7.44, 15.87], [4.02, 9.23, 16.22], [3.1, 6.67, 16.22], [0.73, 7.53, 17.57], [1.65, 10.08, 17.57], [2.37, 6.76, 17.92], [4.75, 9.32, 17.92], [3.82, 5.64, 18.62], [3.29, 8.21, 18.61], [4.75, 7.08, 19.29], [2.38, 9.66, 19.35], [1.63, 6.31, 19.68], [0.73, 8.88, 19.71], [3.11, 9.73, 21.02], [3.98, 7.16, 20.94], [4.72, 9.02, 21.39], [2.37, 6.34, 21.35], [1.41, 7.77, 22.09], [0.89, 5.26, 22.11], [2.26, 9.16, 22.97], [4.68, 6.75, 22.55], [3.96, 8.41, 23.08], [3.21, 5.91, 23.12], [1.26, 1.55, 46.6], [3.9, 1.55, 46.58], [3.58, 3.25, 45.73], [1.65, 3.25, 45.59], [4.02, 3.25, 43.89], [1.16, 3.25, 43.78], [1.46, 1.55, 42.88], [3.66, 1.55, 42.83], [1.28, 1.55, 40.74], [3.84, 1.55, 40.69], [3.54, 3.25, 39.77], [1.64, 3.25, 39.66], [4.02, 3.25, 37.97], [1.16, 3.25, 37.86], [1.47, 1.55, 36.93], [3.65, 1.54, 36.88], [1.28, 1.55, 34.78], [3.84, 1.55, 34.73], [3.54, 3.25, 33.81], [1.64, 3.25, 33.7], [4.02, 3.25, 32.01], [1.16, 3.25, 31.9], [1.47, 1.55, 30.97], [3.65, 1.54, 30.92], [1.26, 1.54, 28.85], [3.82, 1.55, 28.81], [3.51, 3.26, 27.92], [1.61, 3.25, 27.77], [3.95, 3.27, 26.16], [1.06, 3.23, 25.96], [1.18, 1.58, 24.93], [3.35, 1.59, 25.1], [1.26, 4.96, 46.6], [3.9, 4.96, 46.58], [3.58, 6.66, 45.73], [1.65, 6.66, 45.59], [4.02, 6.66, 43.89], [1.16, 6.66, 43.78], [1.46, 4.96, 42.88], [3.66, 4.96, 42.83], [1.28, 4.96, 40.74], [3.84, 4.96, 40.69], [3.54, 6.66, 39.77], [1.64, 6.66, 39.66], [4.02, 6.66, 37.97], [1.16, 6.66, 37.86], [1.47, 4.96, 36.93], [3.65, 4.95, 36.88], [1.28, 4.96, 34.78], [3.84, 4.96, 34.73], [3.54, 6.66, 33.81], [1.64, 6.66, 33.7], [4.02, 6.66, 32.01], [1.16, 6.66, 31.9], [1.47, 4.96, 30.97], [3.65, 4.95, 30.92], [1.29, 4.98, 28.81], [3.85, 4.97, 28.8], [3.58, 6.64, 27.83], [1.7, 6.66, 27.66], [4.15, 6.63, 26.04], [1.3, 6.61, 25.82], [1.53, 4.8, 24.91], [3.83, 4.88, 24.96], [1.26, 8.37, 46.6], [3.9, 8.37, 46.58], [3.58, 10.07, 45.73], [1.65, 10.07, 45.59], [4.02, 10.07, 43.89], [1.16, 10.07, 43.78], [1.46, 8.37, 42.88], [3.66, 8.37, 42.83], [1.28, 8.36, 40.74], [3.84, 8.37, 40.69], [3.54, 10.07, 39.77], [1.64, 10.07, 39.66], [4.02, 10.07, 37.97], [1.16, 10.07, 37.86], [1.47, 8.37, 36.93], [3.65, 8.36, 36.88], [1.28, 8.36, 34.78], [3.84, 8.37, 34.73], [3.54, 10.07, 33.81], [1.64, 10.07, 33.7], [4.02, 10.07, 32.01], [1.16, 10.07, 31.9], [1.47, 8.37, 30.97], [3.65, 8.36, 30.92], [1.3, 8.35, 28.8], [3.86, 8.35, 28.77], [3.52, 10.08, 27.9], [1.62, 10.08, 27.74], [3.97, 10.12, 26.12], [1.09, 10.12, 25.93], [1.61, 8.52, 24.89], [3.76, 8.39, 25.11]], "largest_force_eV_per_A": 0.019}, "run_times": ["structure search with the learned potential PET-MAD and D3 (196 atoms): 535 s on 16 vCPUs (AMD EPYC).", "r²SCAN+rVV10 potentials and edges of a bulk crystal in our DFT code, 2 runs (8 to 10 atoms): 4 to 8 s each on 16 vCPUs (AMD EPYC).", "HSE06 band edges of a bulk crystal in our DFT code, 2 runs (8 to 10 atoms): 5 to 20 s each on 16 vCPUs (AMD EPYC, Intel Xeon).", "r²SCAN+rVV10 relaxation of a slab in our DFT code, 3 runs (96 to 196 atoms): 76 to 295 s each on 16 vCPUs (AMD EPYC, Intel Xeon).", "r²SCAN+rVV10 single point of a slab in our DFT code, 3 runs (96 to 196 atoms): 28 to 111 s each on 16 vCPUs (AMD EPYC)."]}